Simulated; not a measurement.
{"material": "P6₃/mmc Ti₂AlN(0001) on P2₁ HfZrO₄(102) [ferroelectric hafnia (210)]", "family": "metals on semiconductors and insulators", "design": {"substrate": "HfZrO4 P2_1", "film": "Ti2AlN", "fit": 1}, "method": "One abrupt interface between two stoichiometric slabs in vacuum, at 0 K, with the film strained to the substrate. Indices are on the axes of each space group's standard setting. Each crystal was relaxed beforehand in r²SCAN+rVV10 in VASP. The learned potential PET-MAD ranked its faces and endings, and with D3 chose the arrangement, and but for magnetic metals and some other magnets set the film's thinning and inner displacements and each slab's far face, which DFT holds as they are. r²SCAN+rVV10 in our DFT code (PAW, 480 eV, dipole correction) relaxed up to 6 Å on each side of the interface, and the same atoms of each slab alone, for up to three pairs of endings. The values are those of the pair with the highest work of separation less the cost of its two cuts, which is the potential's less what the bare slabs gain in DFT. Band edges are those of the unstrained bulk crystals in HSE06, plus any spin–orbit shift from r²SCAN in VASP, lined up by the atoms' potentials in each slab's middle, and followed to the interface along any field there.", "check_against_measurements": {"summary": "The barriers were compared with published measurements on 249 pairs, whatever face was measured and with a pair's two barriers related by its measured gap, and were 0.45 eV off for electrons and 0.53 for holes (root mean square), with the largest misses on wide gaps. Their differences between two substrates under one metal beat predicting none, though for electrons only narrowly without the gaps of over 5 eV, but those between two metals on one substrate didn't: they were 0.44 eV off against 0.38, though 70% of those measured at 0.2 eV or more had the right sign. The works were compared with those of 62 pairs, mostly from liquid drops on ceramics or glass and then raised by 28% (the median by which the solid metals' calculated surface energies exceed their liquids' measured surface tensions), and were 0.76 J/m² too high on average, most of all on nitrides, SiC and diamond, and their differences were worse than predicting none (1.04 against 0.54 J/m²). The dipole is unchecked. Where two metals' barriers were calculated to differ by 0.65 eV or more, the measured difference was typically a third of that, so a ranking of metals is the calculation's, and may not hold in real contacts. The 25 electron barriers that were calculated at 0.6 eV or less, with 1.5 eV or more for holes, were 0.5 eV too low on average. About a fifth of the library was added after this comparison: most of its magnets, ordered alloys and semimetals, every crystal of over 24 atoms, and those with Pr, Nd or a noble gas. Eleven electron barriers with those metals, seven of them Cr's, were then 0.77 eV off, or 0.43 without Cr on BN, which was 2.2 eV too low. Three more were stopped unfinished.", "properties": {"electron barrier": {"bar": "missed, with an error in a change of substrate of 0.63 eV, against a bar of 0.40 and 1.31 for predicting no change", "least_change_taken_as_resolved": "0.65 eV"}, "hole barrier": {"bar": "missed, with an error in a change of substrate of 0.80 eV, against a bar of 0.40 and 1.71 for predicting no change", "least_change_taken_as_resolved": "0.8 eV"}}, "failed": {"a barrier's change between two metals on one substrate": "an error of 0.44 eV, against a bar of 0.40 and 0.38 for predicting no change", "work of separation": "an error in a change of 1.04 J/m², against a bar of 0.45 and 0.54 for predicting no change"}}, "known_limit": "Against measurements of liquid metals on crystals with a gap, this method's works of separation did worse than predicting no change. They are those of ideal, clean faces, and can be many times the measured ones, above all on diamond, SiC and nitrides.", "warnings": ["HfZrO₄ is a small ordered cell, which stands for a crystal whose mixed atoms are usually disordered. Its gap and band edges may differ from a random one's by a few tenths of an eV.", "Nothing tests how far the two crystals would react in time, or whether this interface could be grown. Other faces, endings or oxygen contents can give very different values."], "substrate": {"formula": "HfZrO4", "space_group": "P2_1", "lattice_lengths_A": [5.039, 5.06, 5.247], "face": "(102)", "cells_in_the_ending": 1, "outer_planes_before_relaxing": "ZrO, HfO₂ at 0.4 Å, O₃ at 0.9 Å, HfO at 1.3 Å", "on_the_relaxed_bare_face": "each element's outermost atom lies at a depth of 0.0 Å for O, 0.7 Å for Hf and 0.8 Å for Zr", "hse06_gap_eV": 5.72, "r2scan_rvv10_gap_without_spin_orbit_coupling_eV": 4.6, "spin_orbit_coupling_included": true, "bare_ionisation_energy_eV": 7.65, "bare_electron_affinity_eV": 1.93}, "film": {"formula": "Ti2AlN", "space_group": "P6_3/mmc", "lattice_lengths_A": [2.975, 2.975, 13.605], "face": "(0001)", "cells_in_the_ending": 1, "outer_planes_before_relaxing": "Ti, N at 1.2 Å, Ti at 2.3 Å", "on_the_relaxed_bare_face": "each element's outermost atom lies at a depth of 0.0 Å for Ti, 1.2 Å for N and 4.6 Å for Al", "note": "The lattice lengths are the unstrained crystal's, and the bare levels the strained film's.", "bare_work_function_eV": 4.94}, "fit": "8 cells of Ti₂AlN(0001) on 1 of HfZrO₄(102), with [1-100] along [010], in 57.5 Å² and 160 atoms; the film is strained by −1.8% and −4.5% in the plane and +1.9% along its normal", "values": {"electron_barrier_eV": 1.31, "hole_barrier_eV": 4.41, "work_of_separation_J_per_m2": 2.25, "shortest_distance_across_A": 2.11, "interface_dipole_eV": 1.7}, "standard_errors": {}, "definitions": {"electron_barrier_eV": "The substrate's conduction edge less the Fermi level.", "hole_barrier_eV": "The Fermi level less the substrate's valence edge.", "work_of_separation_J_per_m2": "The energy to part the interface into two relaxed slabs, with the film still strained.", "shortest_distance_across_A": "The shortest distance between an atom of the substrate and one of the film.", "interface_dipole_eV": "How far joining raises the film's levels against the substrate's, from where a common vacuum level puts them."}, "search": ["the learned potential PET-MAD, with D3's dispersion, relaxed 32 placings of 2 pairs of endings, and has a work of separation of 2.94 J/m² for this one", "HfZrO₄ ends, before relaxing and in one cell of its face, in ZrO, HfO₂ at 0.4 Å, O₃ at 0.9 Å, HfO at 1.3 Å", "Ti₂AlN ends, before relaxing and in one cell of its face, in Ti, N at 1.2 Å, Ti at 2.3 Å", "HfZrO₄'s indices are on its ordered cell's axes, and its (102) is the (210) face of its parent ferroelectric hafnia"], "other_endings": [], "bonding": "shortest distance across 2.11 Å (Ti–O, the film's atom first); contacts within 1.17 times their covalent radii and 0.7 Å of both atoms' shortest: Ti–O 15.7 per nm² at 2.11–2.34 Å, Ti–Zr 3.5 per nm² at 2.72–3.36 Å, Ti–Hf 3.5 per nm² at 2.87–2.93 Å", "structure": {"cell_A": [[5.06, 0.0, 0.0], [0.0, 11.364, 0.0], [0.0, 0.0, 44.8]], "symbols": "O Zr Hf O O O O O O Hf Zr O O Zr Hf O O O O O O Hf Zr O O Zr Hf O O O O O O Hf Zr O O Zr Hf O O O O O O Hf Zr O O Zr Hf O O O O O O Hf Zr O O Zr Hf O O O O O O Hf Zr O O Zr Hf O O O O O O Hf Zr O O Zr Hf O O O O O O Hf Zr O Al Ti N Ti Al Ti N Ti Al Ti N Ti Al Ti N Ti Al Ti N Ti Al Ti N Ti Al Ti N Ti Al Ti N Ti Al Ti N Ti Al Ti N Ti Al Ti N Ti Al Ti N Ti Al Ti N Ti Al Ti N Ti Al Ti N Ti Al Ti N Ti", "substrate_atoms": 96, "positions_from_the_learned_potential_A": [[4.17, 6.34, 6.78], [2.98, 5.01, 7.59], [4.89, 10.66, 7.47], [3.86, 0.82, 6.8], [3.68, 9.04, 7.57], [1.1, 8.94, 7.74], [4.1, 3.39, 7.77], [1.58, 3.36, 7.85], [1.57, 0.05, 8.17], [2.76, 1.75, 8.2], [4.93, 7.43, 8.3], [1.62, 6.2, 8.5], [4.12, 10.9, 9.27], [2.41, 9.54, 9.18], [0.18, 3.65, 9.46], [4.08, 5.52, 9.31], [3.9, 2.05, 9.88], [1.35, 1.99, 10.09], [3.73, 8.04, 10.01], [1.19, 8.0, 10.21], [1.83, 4.45, 10.51], [2.45, 6.37, 10.53], [0.04, 0.49, 10.85], [1.76, 10.67, 10.82], [4.41, 3.86, 11.52], [2.59, 2.76, 11.61], [5.04, 8.24, 11.88], [4.31, 10.13, 11.89], [3.78, 6.53, 12.18], [1.25, 6.46, 12.34], [3.78, 1.19, 12.39], [1.25, 1.12, 12.54], [1.8, 8.88, 12.82], [2.52, 10.78, 12.84], [5.04, 4.94, 13.13], [1.83, 3.84, 13.15], [4.36, 8.28, 13.9], [2.51, 7.18, 13.92], [5.05, 1.33, 14.21], [4.34, 3.24, 14.24], [3.78, 11.0, 14.51], [1.25, 10.93, 14.66], [3.78, 5.66, 14.71], [1.25, 5.59, 14.87], [1.8, 1.99, 15.14], [2.52, 3.89, 15.17], [5.04, 9.41, 15.46], [1.83, 8.31, 15.48], [4.36, 1.39, 16.23], [2.51, 0.29, 16.25], [5.05, 5.8, 16.54], [4.34, 7.71, 16.56], [3.78, 4.1, 16.84], [1.25, 4.03, 16.99], [3.78, 10.13, 17.04], [1.25, 10.06, 17.2], [1.8, 6.46, 17.47], [2.52, 8.36, 17.49], [5.04, 2.51, 17.78], [1.83, 1.41, 17.81], [4.36, 5.86, 18.55], [2.51, 4.76, 18.58], [5.05, 10.27, 18.87], [4.34, 0.81, 18.89], [3.78, 8.57, 19.16], [1.25, 8.5, 19.32], [3.78, 3.24, 19.37], [1.28, 3.14, 19.6], [1.67, 10.99, 19.92], [2.55, 1.45, 19.8], [5.05, 6.97, 20.11], [1.81, 5.84, 20.22], [4.24, 10.38, 20.81], [2.5, 9.19, 20.85], [5.04, 3.35, 21.19], [4.33, 5.26, 21.3], [3.81, 1.68, 21.45], [1.3, 1.7, 21.92], [3.79, 7.69, 21.72], [1.26, 7.75, 21.86], [1.64, 4.15, 22.48], [2.54, 6.05, 22.2], [0.03, 0.09, 22.25], [1.85, 10.39, 22.43], [4.21, 3.39, 23.17], [2.59, 2.29, 23.49], [5.05, 7.84, 23.64], [4.53, 9.74, 23.3], [3.86, 6.19, 24.01], [1.41, 6.4, 23.92], [3.96, 0.75, 23.91], [1.67, 0.58, 24.99], [1.62, 8.91, 25.06], [2.84, 10.35, 24.18], [0.26, 4.72, 24.13], [1.83, 3.48, 25.14], [0.07, 0.48, 38.02], [0.94, 1.9, 35.77], [1.79, 0.49, 34.58], [0.11, 0.49, 33.38], [0.96, 1.91, 31.14], [0.1, 0.49, 28.87], [1.77, 0.49, 27.69], [0.96, 1.93, 26.45], [0.07, 3.32, 38.02], [0.94, 4.75, 35.77], [1.79, 3.33, 34.58], [0.11, 3.33, 33.38], [0.96, 4.75, 31.14], [0.11, 3.31, 28.95], [1.8, 3.28, 27.82], [0.96, 4.69, 26.73], [2.6, 1.9, 38.02], [3.47, 3.33, 35.77], [4.32, 1.91, 34.58], [2.64, 1.91, 33.38], [3.49, 3.33, 31.14], [2.65, 1.88, 28.92], [4.32, 1.92, 27.7], [3.44, 3.36, 26.58], [0.07, 6.16, 38.02], [0.94, 7.59, 35.77], [1.79, 6.17, 34.58], [0.11, 6.17, 33.38], [0.96, 7.59, 31.14], [0.11, 6.19, 28.92], [1.82, 6.18, 27.7], [0.96, 7.62, 26.52], [2.6, 4.74, 38.02], [3.47, 6.17, 35.77], [4.32, 4.75, 34.58], [2.64, 4.75, 33.38], [3.49, 6.17, 31.14], [2.66, 4.77, 28.93], [4.32, 4.76, 27.78], [3.6, 6.19, 26.33], [0.07, 9.0, 38.02], [0.94, 10.43, 35.77], [1.79, 9.01, 34.58], [0.11, 9.01, 33.38], [0.96, 10.43, 31.14], [0.1, 9.03, 28.9], [1.76, 9.04, 27.73], [0.9, 10.44, 26.45], [2.6, 7.58, 38.02], [3.47, 9.01, 35.77], [4.32, 7.59, 34.58], [2.64, 7.59, 33.38], [3.49, 9.01, 31.14], [2.65, 7.59, 28.89], [4.34, 7.59, 27.71], [3.42, 8.99, 26.56], [2.6, 10.42, 38.02], [3.47, 0.48, 35.77], [4.32, 10.43, 34.58], [2.64, 10.43, 33.38], [3.49, 0.49, 31.14], [2.64, 10.44, 28.9], [4.29, 10.44, 27.68], [3.41, 0.54, 26.45]], "relaxed_positions_A": [[4.17, 6.34, 6.78], [2.98, 5.01, 7.59], [4.89, 10.66, 7.47], [3.86, 0.82, 6.8], [3.68, 9.04, 7.57], [1.1, 8.94, 7.74], [4.1, 3.39, 7.77], [1.58, 3.36, 7.85], [1.57, 0.05, 8.17], [2.76, 1.75, 8.2], [4.93, 7.43, 8.3], [1.62, 6.2, 8.5], [4.12, 10.9, 9.27], [2.41, 9.54, 9.18], [0.18, 3.65, 9.46], [4.08, 5.52, 9.31], [3.9, 2.05, 9.88], [1.35, 1.99, 10.09], [3.73, 8.04, 10.01], [1.19, 8.0, 10.21], [1.83, 4.45, 10.51], [2.45, 6.37, 10.53], [0.04, 0.49, 10.85], [1.76, 10.67, 10.82], [4.41, 3.86, 11.52], [2.59, 2.76, 11.61], [5.04, 8.24, 11.88], [4.31, 10.13, 11.89], [3.78, 6.53, 12.18], [1.25, 6.46, 12.34], [3.78, 1.19, 12.39], [1.25, 1.12, 12.54], [1.8, 8.88, 12.82], [2.52, 10.78, 12.84], [5.04, 4.94, 13.13], [1.83, 3.84, 13.15], [4.36, 8.28, 13.9], [2.51, 7.18, 13.92], [5.05, 1.33, 14.21], [4.34, 3.24, 14.24], [3.78, 11.0, 14.51], [1.25, 10.93, 14.66], [3.78, 5.66, 14.71], [1.25, 5.59, 14.87], [1.8, 1.99, 15.14], [2.52, 3.89, 15.17], [5.04, 9.41, 15.46], [1.83, 8.31, 15.48], [4.36, 1.39, 16.23], [2.51, 0.29, 16.25], [5.05, 5.8, 16.54], [4.34, 7.71, 16.56], [3.78, 4.1, 16.84], [1.25, 4.03, 16.99], [3.78, 10.13, 17.04], [1.25, 10.06, 17.2], [1.8, 6.46, 17.47], [2.52, 8.36, 17.49], [5.04, 2.51, 17.78], [1.83, 1.41, 17.81], [4.36, 5.86, 18.55], [2.51, 4.76, 18.58], [5.05, 10.27, 18.87], [4.34, 0.81, 18.89], [3.78, 8.57, 19.16], [1.25, 8.5, 19.32], [3.78, 3.24, 19.37], [1.28, 3.09, 19.62], [1.61, 11.01, 20.0], [2.59, 1.46, 19.87], [5.06, 6.94, 20.14], [1.82, 5.78, 20.21], [4.18, 10.4, 20.78], [2.49, 9.16, 20.9], [5.11, 3.35, 21.27], [4.35, 5.22, 21.24], [3.92, 1.7, 21.4], [1.38, 1.66, 22.03], [3.72, 7.66, 21.53], [1.22, 7.68, 21.88], [1.66, 4.14, 22.56], [2.61, 6.03, 22.21], [0.06, 0.04, 22.22], [1.78, 10.24, 22.58], [4.23, 3.47, 23.23], [2.66, 2.35, 23.67], [5.3, 7.92, 23.86], [4.4, 9.62, 23.26], [4.08, 6.31, 23.77], [1.62, 6.38, 23.97], [3.94, 0.71, 23.75], [1.73, 0.61, 25.17], [1.66, 8.91, 25.24], [2.89, 10.39, 24.31], [0.32, 4.8, 24.25], [1.81, 3.49, 25.31], [0.07, 0.51, 38.29], [0.93, 1.93, 36.03], [1.78, 0.51, 34.84], [0.1, 0.51, 33.64], [0.96, 1.94, 31.41], [0.09, 0.52, 29.11], [1.76, 0.52, 27.91], [0.92, 1.93, 26.62], [0.07, 3.35, 38.29], [0.93, 4.77, 36.03], [1.78, 3.35, 34.84], [0.1, 3.35, 33.64], [0.96, 4.78, 31.41], [0.09, 3.33, 29.16], [1.78, 3.3, 28.01], [0.95, 4.72, 26.9], [2.6, 1.93, 38.29], [3.46, 3.35, 36.03], [4.31, 1.93, 34.84], [2.63, 1.93, 33.64], [3.49, 3.36, 31.41], [2.62, 1.92, 29.15], [4.3, 1.95, 27.93], [3.42, 3.38, 26.78], [0.07, 6.19, 38.29], [0.93, 7.61, 36.03], [1.78, 6.19, 34.84], [0.1, 6.19, 33.64], [0.96, 7.62, 31.41], [0.11, 6.2, 29.16], [1.82, 6.2, 27.91], [0.95, 7.64, 26.77], [2.6, 4.77, 38.29], [3.46, 6.19, 36.03], [4.31, 4.77, 34.84], [2.63, 4.77, 33.64], [3.49, 6.2, 31.41], [2.64, 4.79, 29.16], [4.31, 4.78, 27.99], [3.58, 6.21, 26.71], [0.07, 9.03, 38.29], [0.93, 10.45, 36.03], [1.78, 9.03, 34.84], [0.1, 9.03, 33.64], [0.96, 10.46, 31.41], [0.09, 9.05, 29.14], [1.75, 9.07, 27.97], [0.89, 10.48, 26.64], [2.6, 7.61, 38.29], [3.46, 9.03, 36.03], [4.31, 7.61, 34.84], [2.63, 7.61, 33.64], [3.49, 9.04, 31.41], [2.64, 7.61, 29.14], [4.32, 7.61, 27.96], [3.4, 9.03, 26.79], [2.6, 10.45, 38.29], [3.46, 0.51, 36.03], [4.31, 10.45, 34.84], [2.63, 10.46, 33.64], [3.49, 0.51, 31.41], [2.61, 10.46, 29.14], [4.28, 10.46, 27.93], [3.42, 0.53, 26.76]], "largest_force_eV_per_A": 0.059}, "run_times": ["structure search with the learned potential PET-MAD and D3 (160 atoms): 620 s on 16 vCPUs (AMD EPYC).", "r²SCAN+rVV10 potentials and edges of a bulk crystal in our DFT code (12 atoms): 9 s on 16 vCPUs (AMD EPYC).", "HSE06 band edges of a bulk crystal in our DFT code (12 atoms): 15 s on 16 vCPUs (Intel Xeon).", "r²SCAN+rVV10 relaxation of a slab in our DFT code, 3 runs (64 to 160 atoms): 67 to 559 s each on 16 vCPUs (AMD EPYC, Intel Xeon).", "r²SCAN+rVV10 single point of a slab in our DFT code, 3 runs (64 to 160 atoms): 92 to 470 s each on 16 vCPUs (Intel Xeon)."]}